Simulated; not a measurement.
{"reaction": "Sb(N(CH3)2)3 + AlCl3 → Sb(N(CH3)2)2Cl + Al(N(CH3)2)Cl2", "what": "Exchange of ligands in the gas: N(CH3)2 on Sb changes places with Cl on the Al of AlCl3.", "about": "One reaction of two uncharged molecules in the gas. The first is a precursor for atomic layer or chemical vapour deposition, a fragment of one or the product of its earlier exchanges, and the other a co-reactant, etchant, by-product or radical that it may meet. Such reactions run where doses overlap, and are only analogues of those on a surface. The reaction was listed by rule, so the same pair may react faster in another way, and its molecules may never have been made. Each is taken as a monomer, though some, such as BH3 and many of Al's, dimerise. Formulas show which atoms are joined, and no multiple bonds.", "method": {"program": "PySCF 2.15.1, in Gaussian basis sets with density fitting. Elements beyond Kr have scalar-relativistic core potentials, and lighter ones no relativity.", "search": "The learned potential OrbMol-v2 searched each molecule's shapes, conformers and spins. It sought the path from random guesses with the bonds half made, and by drawing the free molecules together, and followed each saddle down on both sides. Isomers of one complex are taken to interconvert freely.", "structures": "The lowest few forms of each molecule and the lowest path's saddles were relaxed in ωB97X-D3(BJ), in def2-TZVP with def2-SVP on C and H. So were that path's intermediates, and the reactants' complex and the deepest one where the potential binds them by over 34 kJ/mol, in one whole spin. That functional also gave the harmonic vibrations (by finite differences), the dipoles, the Mayer bond orders and the Hirshfeld charges, whose free atoms are spherical, spin-restricted Hartree–Fock ones.", "energies": "Single points on those structures in def2-TZVPD, with no counterpoise correction. ωB97M-V is the main method, and each molecule has the spin that is lowest in it. Open shells are unrestricted, and so is a singlet saddle, pair's complex or molecule with a partly filled d shell, where ωB97X-D3(BJ) finds that lower. Those states were tested for stability only in that functional, from which the others start. The d⁰ molecules of Cr, Ru and Os were tested too, unless a doubt says otherwise, but are taken as open shells only where all four functionals prefer that by 8 kJ/mol or more, since exact exchange favours it. Other singlet molecules are restricted and untested. r²SCAN has no exact exchange, and usually puts barriers too low. Spin–orbit coupling is left out, but for the levels of free O, OH and halogen atoms, which are from separate first-order PBE0 runs in our DFT code.", "thermal_terms": "Ideal gases at 1 bar, of rigid rotors with unscaled harmonic vibrations, each in one conformer. The entropy of modes under about 100 cm⁻¹ is damped by Grimme's formula. All the methods share these terms.", "rates": "Transition-state theory from the free reactants over each saddle, with Eckart's tunnelling. That is in series with their meeting, as hard spheres 5 Å across, and with the products' parting, by detailed balance with such a meeting (or for a single product, with its falling apart at kT/h). They're forward rates, in the limit of high pressure, with any complex in a steady state. An error of 10 kJ/mol changes one eightfold at 300 °C. The shared entropies' error can be tenfold too, and isn't in the spread."}, "known_errors": ["Against measurements on small molecules, ωB97M-V missed three of our five marks. Its reaction enthalpies are off by 7 kJ/mol on average (8%) in 27 cases with no transition metal, which passed, and by 20 (24%) in 14 with one, which missed. Its 16 rates of abstraction are off threefold on average, which passed. Its 12 other rates are off twentyfold, and their changes between like cases by 106%, which missed. The worst are its only two of transition metals: Ti(NMe2)4 with NH3 is ten million times too slow, for no known reason, and Fe(CO)4 with H2, which changes spin, 20,000 times too fast. Its 20 activation energies are off by 7 kJ/mol (42%), which missed. In that order CCSD(T), which lacks that Ti case, is off by 6%, 16%, elevenfold, eightfold and 21%. Four more cases have no calculated rate. Nearly all the rates are of silanes and germanes, and none is of Mo, W, Ru, Rh or Ir, nor of an exchange between centres, a silylation, an addition to an oxo or a transfer of O.", "In 47 random cases with a rate, most of them small, a separate search from other random starts gave one over ten times higher in 1 (2%), by 300,000 times, and over ten times lower in 2.", "DFT refines only the potential's lowest saddle for a stage, unless that fails. "], "molecules": {"Sb(N(CH3)2)3": {"spin": "singlet", "reacting_bonds": ["Sb–N 2.01 Å, order 0.89"], "charges_e": ["Sb +0.45"], "dipole_D": 0.31, "symmetry_number": 1}, "AlCl3": {"spin": "singlet", "reacting_bonds": ["Al–Cl 2.07 Å, order 1.27"], "charges_e": ["Al +0.54"], "dipole_D": 0.0, "symmetry_number": 6}, "Sb(N(CH3)2)2Cl": {"spin": "singlet", "reacting_bonds": ["Sb–Cl 2.39 Å, order 0.91"], "charges_e": ["Sb +0.47"], "dipole_D": 2.34, "symmetry_number": 1}, "Al(N(CH3)2)Cl2": {"spin": "singlet", "reacting_bonds": ["Al–N 1.75 Å, order 1.25"], "charges_e": ["Al +0.55"], "dipole_D": 2.37, "symmetry_number": 2}}, "reaction_enthalpy_at_298_K_kJ_mol": {"ωB97M-V": -31.6, "PW6B95-D3(BJ)": -35.2, "PBE0-D3(BJ)": -33.6, "r²SCAN-D4": -33.7, "range": "3.6 kJ/mol, 11% of their mean size", "signs": "agree"}, "of_which_zero_point_kJ_mol": 2.1, "reaction_entropy_at_298_K_J_mol_K": 18.3, "ωB97M-V_reaction_free_energy_at_1_bar_kJ_mol": {"100 °C": -38.4, "200 °C": -40.2, "300 °C": -42.0, "400 °C": -43.8}, "paths": [{"whole_spin": "singlet", "tries": 88, "path": "The lowest found. A lower one may exist.", "stages": [{"no_barrier": "On the potential the free products can fall together into the reactants' complex with no barrier. ωB97X-D3(BJ) single points at 25 places on that approach, from +4 to -164 kJ/mol over those molecules in their lowest spins, show none over 4 kJ/mol, though one between two of them wouldn't show, and that functional and basis tend to bind more than ωB97M-V does."}], "lowest_complexes_found": [{"what": "the products' complex", "enthalpy_over_the_free_reactants_at_298_K_kJ_mol": {"ωB97M-V": -202.5, "PW6B95-D3(BJ)": -209.9, "PBE0-D3(BJ)": -205.4, "r²SCAN-D4": -202.0, "range": "7.9 kJ/mol, 4% of their mean size", "signs": "agree"}, "entropy_at_298_K_J_mol_K": -203.2, "parting": ["Sb–N 2.50 Å, order 0.32", "Al–Cl 4.89 Å, order 0.00"], "forming": ["Sb–Cl 2.44 Å, order 0.88", "Al–N 1.86 Å, order 0.83"], "other_bonds_between_the_two": ["N–Al 1.94 Å, order 0.68"], "charge_on_the_first_reactants_atoms_e": 0.32}, {"what": "the reactants' complex", "enthalpy_over_the_free_reactants_at_298_K_kJ_mol": {"ωB97M-V": -186.5, "PW6B95-D3(BJ)": -189.8, "PBE0-D3(BJ)": -184.7, "r²SCAN-D4": -180.6, "range": "9.2 kJ/mol, 5% of their mean size", "signs": "agree"}, "entropy_at_298_K_J_mol_K": -192.2, "parting": ["Sb–N 2.18 Å, order 0.60", "Al–Cl 2.14 Å, order 1.04"], "forming": ["Sb–Cl 3.31 Å, order 0.10", "Al–N 1.95 Å, order 0.65"], "charge_on_the_first_reactants_atoms_e": 0.32}]}], "rates": {"no_saddle": "The methods enter only by the reaction's free energy, so their agreement says nothing of the rate's error.", "°C": [100, 200, 300, 400], "log10_rate_constant_cm3_per_molecule_and_s": {"hard spheres": [-9.6, -9.6, -9.5, -9.5]}, "ωB97M-V_log10_chance_per_collision": [0.0, 0.0, 0.0, 0.0], "ωB97M-V_limited_at_300_°C_by": "the reactants' meeting, so this is only a ceiling, and the need to line up can make the real rate far lower"}, "doubts": ["Some of these results are doubtful; see the notes after them."], "notes_on_the_results": {"doubts": ["At 100 °C and 1 bar a complex's free energy in ωB97M-V is 88 kJ/mol under both the free reactants' and the products'. So once collisions have cooled it the pair can be held there, and the products may come far more slowly than this rate, which counts only free reactants."]}, "run_times": ["search over shapes, conformers and spins, with the learned potential OrbMol-v2 (28 atoms): 161 s on 16 vCPUs (AMD EPYC).", "ωB97X-D3(BJ) relaxations and vibrations, and single points in four functionals, in PySCF (28 atoms): 1,837 s on 16 vCPUs (AMD EPYC).", "search over shapes, conformers and spins, with the learned potential OrbMol-v2, 3 runs (4 to 20 atoms): 13 to 70 s each on 4 vCPUs (AMD EPYC).", "ωB97X-D3(BJ) relaxations and vibrations, and single points in four functionals, in PySCF (4 atoms): 68 s on 4 vCPUs (AMD EPYC).", "ωB97X-D3(BJ) relaxations and vibrations, and single points in four functionals, in PySCF, 2 runs (12 to 20 atoms): 352 to 2,877 s each on 8 vCPUs (AMD EPYC, Intel Xeon).", "search for a reaction's path, with the learned potential OrbMol-v2 (32 atoms): 1,671 s on 16 vCPUs (AMD EPYC).", "ωB97X-D3(BJ) single points along a path, in PySCF (32 atoms): 1,118 s on 32 vCPUs (AMD EPYC).", "ωB97X-D3(BJ) relaxation of a complex, its vibrations, and single points in four functionals, in PySCF, 2 runs (32 atoms): 5,193 to 6,292 s each on 32 vCPUs (AMD EPYC, Intel Xeon)."]}